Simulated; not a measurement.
{"formula": "Na3RuO5", "space_group": "P3_121", "property": "altermagnetism and spin splitting", "method": {"name": "r²SCAN", "program": "dft", "known_error": "Its classing of a given order agreed with a second analysis for all 137 antiferromagnets in our tests, so it is as sure as the calculated order and structure."}, "notes": ["In the calculated order, spins are opposed in all of the Ru–Ru pairs at 5.33 Å and in none at 5.49 Å. The real crystal's pattern can be another.", "The remaining notes are on the crystal's structure and ground state.", "r²SCAN can choose the wrong magnetic order, or give one to a crystal that really has none."], "caution": "The crystal's structure or ground state is in some doubt; see the notes after the results.", "values": {"is_altermagnet": false, "largest_spin_moment_within_a_sphere_μB": 0.43}, "structure": {"cell": {"a": 5.485, "c": 13.36}, "sites": [["Na", "3a", 0.2701, 0, "1/3"], ["Na", "6c", 0.095, 0.3842, 0.919], ["Ru", "3b", 0.3913, 0, "5/6"], ["O", "3b", 0.7092, 0, "5/6"], ["O", "6c", 0.1665, 0.8373, 0.9408], ["O", "6c", 0.1683, 0.6622, 0.7693]], "relaxed_in": "r²SCAN", "starting_structure": "a guess, made by putting other elements into another crystal's structure, and relaxing or resizing it with learned potentials"}, "ground_state": {"method": "r²SCAN", "program": "dft", "energy_above_hull_meV_per_atom": 20, "magnetic_order": "antiferromagnetic"}, "notes_on_the_results": {"notes": ["It isn't an altermagnet, since a translation takes one spin's atoms to the other's, which makes the two spins' bands the same at every k-point. None of the orders that were searched is one.", "The remaining notes are on the crystal's structure and ground state.", "Without a U, the gap in r²SCAN of a compound with moments on an open d shell can be several times too narrow.", "The ground state leaves out spin–orbit coupling, which is strong on Ru, and can change or remove the moments, and with them the order and any gap."]}}